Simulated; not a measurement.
{"formula": "Ba4IrGa", "space_group": "C2/c", "property": "magnetic ground state among collinear orders", "method": {"name": "r²SCAN", "program": "dft", "known_error": "On metals with no moment on V to Ni or in an f shell in our tests, it told rightly whether a magnet has a net moment or is an antiferromagnet in 4 of 7, gave moments to 7 of 18 that have no magnetic order, and made weak magnets' moments several times too large. Its competing phases and elements may have used any of our builds. Put on one zero, their energies agreed within 0.13 meV per atom in nine of ten, but about one magnetic run in fifty ended in another state."}, "notes": ["The moments are spins alone, and a site's is that within a sphere whose radius is about 0.4 of its atom's shortest bond.", "The values with spin–orbit coupling rest on a further run, with no atom moved and the spins started along c. All the others leave it out."], "caution": "Some of these results are doubtful; see the notes after them.", "values": {"magnetic_order": "ferrimagnetic", "kind_of_order_is_decided_in_this_method": false, "net_moment_μB_per_formula_unit": 0.03, "magnetisation_T": 0.001, "site_moments_μB": {"Ir": 0.03, "Ga": 0.17}, "spin_polarisation_at_fermi_level_percent": -61, "with_spin_orbit": {"sizes_of_spin_moments_μB": {"Ga": 0.16}}, "without_it_on_the_same_k_points": {"sizes_of_spin_moments_μB": {"Ga": 0.16}}, "list_of_orders": [{"order": "parallel spins on Ga", "energy_meV_per_magnetic_atom": 0}, {"order": "no moments", "energy_meV_per_magnetic_atom": 4.2}]}, "structure": {"cell": {"a": 9.206, "b": 14.404, "c": 7.438, "beta": 104.81}, "sites": [["Ba", "8f", 0.1062, 0.1602, 0.0245], ["Ba", "8f", 0.209, 0.4291, 0.4397], ["Ir", "4e", 0, 1.0029, 0.25], ["Ga", "4e", 0, 0.6393, 0.25]], "relaxed_in": "r²SCAN", "starting_structure": "a guess, made by putting other elements into a known structure and scaling its cell"}, "ground_state": {"method": "r²SCAN", "program": "dft", "energy_above_hull_meV_per_atom": 91}, "notes_on_the_results": {"notes": ["By their coarse meshes of k-points, the list's energies can be several meV off.", "The polarisation is averaged over about 0.1 eV, and is negative since it favours the minority spin.", "The crystal's relaxation moved far from the starting structure.", "The magnetic order is undecided, since the lowest states are too close to rank with confidence. The values are for one of them. The sites' moments are largely cancelled by an opposed spin that is spread over the other atoms and between them. DFT often gives a metal weak moments that the real one lacks, so this one's may not be real.", "No state is clearly lower than this one, of those found from 15 collinear starts. The list's distances and energies, per Ga, are from rougher runs with fewer k-points, on the structure relaxed from parallel spins. With the two compared states relaxed and with the full k-points, the best other state whose large spins aren't parallel lies 3.7 meV per Ga higher. One rougher run, whose opposed spins are slight within the atomic spheres, ended 3.4 meV per Ga above parallel spins, and isn't counted among the other states."]}}